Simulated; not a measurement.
{"material": "amorphous Al₅₉Si₃₄La₇ oxide", "family": "silicate, aluminate and oxynitride glasses", "design": {"Al": 59, "Mg": 0, "Sr": 0, "La": 7, "Y": 0, "Sc": 0, "Ta": 0, "Ti": 0, "nitrogen": 0}, "nominal_atomic_percent": {"Al": 22.1, "Si": 12.73, "La": 2.62, "O": 62.55}, "method": "One small cell of this glass, which a learned potential quenched from the melt. r²SCAN in the DFT code relaxed the atoms without spin, in a cell whose volume the potential had set, and HSE06 was run on the result. A gap lies between a cell's highest filled and lowest empty levels at Γ, so tail and defect states count. The formation energy is from the elements' crystals and O₂ and N₂ molecules, with no correction. The quench is many orders of magnitude faster than any real melt's, and the glass has no hydrogen or pores, so a deposited film may be denser or lighter. This composition may crystallise or unmix when it is really melted.", "check_against_measurements": "None of these values has been checked against measurements.", "atoms_in_the_cell": {"Al": 17, "La": 3, "O": 50, "Si": 10}, "shows_crystalline_order": false, "formation_energy_ev_per_atom": -3.108, "r2scan_gap_ev": 4.572, "hse06_gap_ev": 5.667, "relaxation": {"converged": true, "steps": 6, "energy_change_ev": -0.092, "largest_force_left_ev_per_angstrom": 0.046}, "structure_from_the_learned_potential": {"cubic_cell_side_angstrom": 10.198, "positions_angstrom": {"Al": [[9.303, 10.021, 1.001], [2.201, 6.271, 5.31], [6.094, 0.569, 5.081], [1.135, 8.654, 7.414], [4.814, 4.986, 3.757], [6.599, 3.727, 6.025], [4.334, 5.562, 6.756], [8.581, 1.433, 5.451], [1.463, 7.984, 0.207], [8.764, 1.118, 8.387], [0.303, 7.622, 2.667], [1.445, 0.605, 9.453], [1.164, 1.028, 6.243], [1.852, 3.827, 7.39], [2.931, 6.009, 1.29], [4.026, 8.74, 10.195], [1.802, 3.489, 4.355]], "La": [[7.162, 4.311, 0.66], [7.14, 7.412, 8.419], [8.628, 5.614, 4.396]], "O": [[8.312, 2.761, 8.849], [9.178, 1.308, 1.877], [7.875, 9.024, 1.079], [5.226, 1.597, 8.445], [5.46, 3.725, 2.498], [9.462, 8.058, 4.086], [7.943, 7.397, 6.034], [5.181, 9.181, 8.973], [6.956, 2.061, 5.638], [0.702, 7.851, 8.851], [1.508, 2.063, 0.17], [2.323, 7.965, 6.206], [1.074, 5.078, 4.598], [8.199, 4.221, 6.577], [3.962, 5.914, 5.038], [4.649, 8.861, 1.594], [7.379, 0.056, 8.14], [9.629, 1.382, 6.832], [5.12, 3.873, 6.99], [0.272, 4.071, 7.984], [9.928, 9.061, 6.447], [8.816, 6.732, 2.201], [3.226, 7.16, 0.002], [8.801, 3.878, 2.509], [2.553, 5.361, 6.91], [2.459, 9.555, 10.13], [0.395, 8.944, 1.476], [5.412, 6.546, 7.598], [9.828, 0.355, 9.563], [9.617, 2.213, 4.34], [6.458, 7.693, 3.054], [6.355, 4.821, 4.688], [2.707, 4.325, 1.17], [4.113, 8.661, 4.162], [3.064, 3.081, 8.368], [6.744, 6.673, 0.604], [5.345, 3.903, 9.641], [4.235, 6.354, 2.564], [7.856, 10.01, 5.032], [1.312, 6.672, 1.513], [1.727, 2.691, 5.947], [1.669, 0.198, 7.722], [3.494, 1.923, 1.89], [1.933, 0.067, 4.948], [1.78, 7.632, 3.887], [5.33, 10.078, 6.452], [3.574, 3.49, 3.983], [8.28, 5.327, 8.96], [5.24, 1.268, 3.757], [1.149, 2.855, 2.697]], "Si": [[2.241, 2.823, 1.341], [4.525, 2.477, 3.004], [8.771, 8.627, 5.412], [7.488, 7.588, 1.72], [9.648, 2.541, 2.753], [2.571, 8.806, 4.742], [4.827, 7.93, 2.862], [8.887, 4.116, 8.085], [4.653, 3.108, 8.456], [5.737, 0.153, 7.988]]}}, "structure_relaxed_by_dft": {"cubic_cell_side_angstrom": 10.198, "positions_angstrom": {"Al": [[9.288, 10.006, 1.01], [2.203, 6.273, 5.304], [6.101, 0.578, 5.093], [1.169, 8.672, 7.413], [4.788, 4.96, 3.74], [6.58, 3.756, 6.043], [4.328, 5.582, 6.753], [8.582, 1.468, 5.489], [1.457, 7.96, 0.175], [8.744, 1.139, 8.416], [0.307, 7.613, 2.643], [1.432, 0.599, 9.467], [1.153, 1.011, 6.235], [1.845, 3.848, 7.409], [2.937, 5.994, 1.243], [4.016, 8.726, 10.177], [1.778, 3.48, 4.376]], "La": [[7.176, 4.325, 0.661], [7.161, 7.415, 8.436], [8.582, 5.658, 4.402]], "O": [[8.288, 2.787, 8.856], [9.176, 1.299, 1.89], [7.862, 9.001, 1.069], [5.199, 1.603, 8.427], [5.453, 3.7, 2.51], [9.444, 8.071, 4.04], [8.032, 7.437, 6.067], [5.183, 9.183, 8.968], [6.949, 2.08, 5.66], [0.691, 7.848, 8.817], [1.476, 2.061, 0.189], [2.363, 7.969, 6.212], [1.063, 5.081, 4.609], [8.185, 4.252, 6.578], [3.956, 5.904, 5.025], [4.628, 8.832, 1.584], [7.37, 0.082, 8.151], [9.622, 1.41, 6.871], [5.089, 3.882, 6.995], [0.255, 4.078, 7.972], [10.039, 9.144, 6.349], [8.801, 6.7, 2.175], [3.208, 7.145, 10.144], [8.797, 3.856, 2.584], [2.548, 5.379, 6.918], [2.447, 9.54, 10.122], [0.383, 8.923, 1.446], [5.438, 6.548, 7.57], [9.811, 0.35, 9.572], [9.682, 2.139, 4.367], [6.456, 7.668, 3.054], [6.333, 4.828, 4.688], [2.723, 4.301, 1.148], [4.117, 8.639, 4.146], [3.048, 3.12, 8.415], [6.705, 6.667, 0.606], [5.354, 3.899, 9.647], [4.238, 6.329, 2.533], [7.881, 10.038, 5.049], [1.331, 6.672, 1.503], [1.724, 2.69, 5.971], [1.687, 0.217, 7.731], [3.491, 1.895, 1.882], [1.993, 0.082, 4.938], [1.766, 7.635, 3.909], [5.351, 10.06, 6.452], [3.555, 3.465, 3.988], [8.295, 5.352, 8.97], [5.246, 1.25, 3.754], [1.154, 2.853, 2.71]], "Si": [[2.246, 2.806, 1.346], [4.516, 2.457, 3.002], [8.828, 8.664, 5.399], [7.481, 7.567, 1.705], [9.651, 2.518, 2.784], [2.584, 8.8, 4.747], [4.826, 7.905, 2.844], [8.872, 4.135, 8.09], [4.644, 3.117, 8.469], [5.734, 0.155, 7.993]]}}, "run_times": ["a learned potential's quench at 7 K/ps in LAMMPS, 4 melts to a run, 4 runs (398 to 403 atoms): 3,246 to 4,123 s each on 4 vCPUs (AMD EPYC).", "a learned potential's quench of 6 small cells in LAMMPS (80 atoms): 194 s on 4 vCPUs (AMD EPYC).", "r²SCAN relaxation, 6 runs (80 to 83 atoms): 24 to 47 s each on 16 vCPUs (Intel Xeon).", "r²SCAN single point, 6 runs (80 to 83 atoms): 7 to 12 s each on 16 vCPUs (Intel Xeon).", "HSE06 single point, 6 runs (80 to 83 atoms): 16 to 21 s each on 16 vCPUs (Intel Xeon)."]}